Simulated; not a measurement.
{"material": "I4/m Nb₄N₅(100) on C2/m Zn₂V₂O₇(111)", "family": "metals on semiconductors and insulators", "design": {"substrate": "Zn2V2O7", "film": "Nb4N5", "fit": 1}, "method": "One abrupt interface between two stoichiometric slabs in vacuum, at 0 K, with the film strained to the substrate. Indices are on the axes of each space group's standard setting. Each crystal was relaxed beforehand in r²SCAN+rVV10 in VASP. The learned potential PET-MAD ranked its faces and endings, and with D3 chose the arrangement, and but for magnetic metals and some other magnets set the film's thinning and inner displacements and each slab's far face, which DFT holds as they are. r²SCAN+rVV10 in our DFT code (PAW, 480 eV, dipole correction) relaxed up to 6 Å on each side of the interface, and the same atoms of each slab alone, for up to three pairs of endings. The values are those of the pair with the highest work of separation less the cost of its two cuts, which is the potential's less what the bare slabs gain in DFT. Band edges are those of the unstrained bulk crystals in HSE06, plus any spin–orbit shift from r²SCAN in VASP, lined up by the atoms' potentials in each slab's middle, and followed to the interface along any field there.", "check_against_measurements": {"summary": "The barriers were compared with published measurements on 249 pairs, whatever face was measured and with a pair's two barriers related by its measured gap, and were 0.45 eV off for electrons and 0.53 for holes (root mean square), with the largest misses on wide gaps. Their differences between two substrates under one metal beat predicting none, though for electrons only narrowly without the gaps of over 5 eV, but those between two metals on one substrate didn't: they were 0.44 eV off against 0.38, though 70% of those measured at 0.2 eV or more had the right sign. The works were compared with those of 62 pairs, mostly from liquid drops on ceramics or glass and then raised by 28% (the median by which the solid metals' calculated surface energies exceed their liquids' measured surface tensions), and were 0.76 J/m² too high on average, most of all on nitrides, SiC and diamond, and their differences were worse than predicting none (1.04 against 0.54 J/m²). The dipole is unchecked. Where two metals' barriers were calculated to differ by 0.65 eV or more, the measured difference was typically a third of that, so a ranking of metals is the calculation's, and may not hold in real contacts. The 25 electron barriers that were calculated at 0.6 eV or less, with 1.5 eV or more for holes, were 0.5 eV too low on average. About a fifth of the library was added after this comparison: most of its magnets, ordered alloys and semimetals, every crystal of over 24 atoms, and those with Pr, Nd or a noble gas. Eleven electron barriers with those metals, seven of them Cr's, were then 0.77 eV off, or 0.43 without Cr on BN, which was 2.2 eV too low. Three more were stopped unfinished.", "properties": {"electron barrier": {"bar": "missed, with an error in a change of substrate of 0.63 eV, against a bar of 0.40 and 1.31 for predicting no change", "least_change_taken_as_resolved": "0.65 eV"}, "hole barrier": {"bar": "missed, with an error in a change of substrate of 0.80 eV, against a bar of 0.40 and 1.71 for predicting no change", "least_change_taken_as_resolved": "0.8 eV"}}, "failed": {"a barrier's change between two metals on one substrate": "an error of 0.44 eV, against a bar of 0.40 and 0.38 for predicting no change", "work of separation": "an error in a change of 1.04 J/m², against a bar of 0.45 and 0.54 for predicting no change"}}, "known_limit": "Against measurements of liquid metals on crystals with a gap, this method's works of separation did worse than predicting no change. They are those of ideal, clean faces, and can be many times the measured ones, above all on diamond, SiC and nitrides.", "warnings": ["Nothing tests how far the two crystals would react in time, or whether this interface could be grown. Other faces, endings or oxygen contents can give very different values."], "caution": "Some of these results are doubtful; see the notes after them.", "substrate": {"formula": "Zn2V2O7", "space_group": "C2/m", "lattice_lengths_A": [6.448, 8.465, 4.968], "face": "(111)", "cells_in_the_ending": 1, "outer_planes_before_relaxing": "O, ZnVO at 1.5 Å, O at 1.7 Å, O at 2.1 Å", "on_the_relaxed_bare_face": "each element's outermost atom lies at a depth of 0.0 Å for O, 1.4 Å for V and 1.7 Å for Zn", "hse06_gap_eV": 3.45, "r2scan_rvv10_gap_without_spin_orbit_coupling_eV": 2.27, "spin_orbit_coupling_included": true, "bare_ionisation_energy_eV": 8.53, "bare_electron_affinity_eV": 5.07}, "film": {"formula": "Nb4N5", "space_group": "I4/m", "lattice_lengths_A": [6.866, 6.866, 4.275], "face": "(100)", "cells_in_the_ending": 1, "outer_planes_before_relaxing": "NbN, NbN at 0.8 Å, NbN at 1.4 Å, NbN at 2.1 Å", "on_the_relaxed_bare_face": "each element's outermost atom lies at a depth of 0.0 Å for N and 0.3 Å for Nb", "note": "The lattice lengths are the unstrained crystal's, and the bare levels the strained film's.", "bare_work_function_eV": 3.24}, "fit": "3 cells of Nb₄N₅(100) on 2 of Zn₂V₂O₇(111), with [011] along [11-2], in 82.6 Å² and 240 atoms; the film is strained by −1.6% and −4.7% in the plane and +2.3% along its normal", "values": {"electron_barrier_eV": 0.35, "hole_barrier_eV": 3.1, "work_of_separation_J_per_m2": 2.11, "shortest_distance_across_A": 1.96, "interface_dipole_eV": -2.19}, "standard_errors": {"electron_barrier_eV": 0.2, "hole_barrier_eV": 0.2, "interface_dipole_eV": 0.2, "shortest_distance_across_A": 0.01}, "definitions": {"electron_barrier_eV": "The substrate's conduction edge less the Fermi level.", "hole_barrier_eV": "The Fermi level less the substrate's valence edge.", "work_of_separation_J_per_m2": "The energy to part the interface into two relaxed slabs, with the film still strained.", "shortest_distance_across_A": "The shortest distance between an atom of the substrate and one of the film.", "interface_dipole_eV": "How far joining raises the film's levels against the substrate's, from where a common vacuum level puts them.", "standard_errors": "Rough allowances for tied endings, a field in a slab, charge in r²SCAN's bands or a semimetal's gap on the k-mesh. They aren't statistical, and leave out the method's own error."}, "search": ["the learned potential PET-MAD, with D3's dispersion, relaxed 96 placings of 6 pairs of endings, and has a work of separation of 2.09 J/m² for this one", "Zn₂V₂O₇ ends, before relaxing and in one cell of its face, in O, ZnVO at 1.5 Å, O at 1.7 Å, O at 2.1 Å", "Nb₄N₅ ends, before relaxing and in one cell of its face, in NbN, NbN at 0.8 Å, NbN at 1.4 Å, NbN at 2.1 Å"], "other_endings": ["in the same DFT with Zn₂V₂O₇ ending in O, ZnVO at 0.5 Å, O at 0.8 Å, O at 1.1 Å, which ranks 0.02 J/m² behind: electron barrier 0.38 eV, hole barrier 3.07 eV, dipole −2.17 eV and work of separation 2.11 J/m², with a bare ionisation energy of 8.48 eV for Zn₂V₂O₇ and Nb–O nearest across (its joined cell's furthest atom, of O, moved 2.46 Å; less sure, for charge in r²SCAN's own bands, a rearranged joined cell, a rearranged bare slab and the start of a reaction or of mixing)", "in the same DFT with Zn₂V₂O₇ ending in O, ZnVO at 0.5 Å, O at 0.8 Å, O at 1.1 Å and Nb₄N₅ ending in NbN, NbN at 0.8 Å, N at 1.5 Å, NbN at 2.2 Å, which ranks 0.41 J/m² behind: electron barrier 0.33 eV, hole barrier 3.12 eV, dipole −2.22 eV and work of separation 1.75 J/m², with a bare ionisation energy of 8.48 eV for Zn₂V₂O₇, a bare work function of 3.14 eV for Nb₄N₅ and N–V nearest across (its joined cell's furthest atom, of O, moved 1.71 Å; less sure, for charge in r²SCAN's own bands, a rearranged joined cell and a rearranged bare slab)", "another pair of endings ties with the first, in this ranking or in the potential's alone, so its values could have come first"], "bonding": "shortest distance across 1.96 Å (Nb–O, the film's atom first); contacts within 1.17 times their covalent radii and 0.7 Å of both atoms' shortest: Nb–O 10.9 per nm² at 1.96–2.17 Å, N–Zn 1.2 per nm² at 2.02 Å, N–V 1.2 per nm² at 2.13 Å, Nb–V 2.4 per nm² at 2.68–2.77 Å, Nb–Zn 1.2 per nm² at 3.33 Å", "structure": {"cell_A": [[-0.684, 7.763, 0.0], [-10.641, 0.0, 0.0], [0.0, 0.0, 48.0]], "symbols": "O O Zn V O O O V Zn O O O O Zn V O O O V Zn O O O O Zn V O O O V Zn O O O O Zn V O O O V Zn O O O O Zn V O O O V Zn O O O O Zn V O O O V Zn O O O O Zn V O O O V Zn O O O O Zn V O O O V Zn O O O O Zn V O O O V Zn O O O O Zn V O O O V Zn O O O O Zn V O O O V Zn O O O O Zn V O O O V Zn O O N N Nb N Nb Nb N Nb N N N Nb N Nb Nb N Nb N N N Nb N Nb Nb N Nb N N N Nb N Nb Nb N Nb N N N Nb N Nb Nb N Nb N N N Nb N Nb Nb N Nb N N N Nb N Nb Nb N Nb N N N Nb N Nb Nb N Nb N N N Nb N Nb Nb N Nb N N N Nb N Nb Nb N Nb N N N Nb N Nb Nb N Nb N N N Nb N Nb Nb N Nb N", "substrate_atoms": 132, "positions_from_the_learned_potential_A": [[-4.56, 4.56, 7.45], [-3.59, 1.51, 8.76], [-5.31, 7.73, 9.21], [-5.25, 4.43, 8.87], [-0.83, 5.93, 9.16], [-1.24, 3.23, 8.93], [-1.11, 0.57, 9.35], [-2.13, 1.85, 9.56], [-2.55, 5.77, 10.01], [-3.95, 4.32, 10.06], [-3.89, 7.13, 10.5], [-2.4, 2.04, 11.28], [-2.12, 5.11, 11.83], [-3.63, 3.47, 11.88], [-4.36, 7.49, 12.13], [-4.92, 0.82, 12.12], [-5.03, 5.97, 12.67], [-5.34, 3.43, 12.84], [-1.0, 4.86, 13.05], [-1.18, 1.68, 13.01], [-2.42, 0.0, 13.26], [-2.42, 3.3, 13.63], [-1.51, 5.58, 14.58], [-0.83, 1.11, 14.95], [-2.86, 7.06, 15.1], [-2.9, 3.78, 15.25], [-3.96, 5.1, 15.37], [-3.92, 2.43, 15.7], [-4.56, 7.52, 16.03], [-4.94, 1.08, 16.15], [-5.66, 5.56, 16.29], [-1.69, 3.75, 16.44], [-1.69, 7.04, 16.82], [-5.42, 1.56, 17.76], [-5.42, 4.85, 18.14], [-1.45, 3.04, 18.29], [-2.17, 7.52, 18.44], [-2.55, 1.08, 18.55], [-3.19, 6.17, 18.88], [-3.15, 3.5, 19.21], [-4.21, 4.82, 19.33], [-4.25, 1.54, 19.48], [-0.96, 7.49, 19.63], [-0.28, 3.02, 20.0], [-4.69, 5.3, 20.95], [-3.87, 1.31, 21.33], [-0.78, 6.7, 21.43], [-0.71, 3.39, 21.63], [-1.77, 4.69, 21.78], [-1.51, 1.99, 22.27], [-2.67, 7.15, 21.97], [-2.78, 0.78, 22.45], [-3.46, 5.19, 22.55], [-4.58, 3.49, 22.89], [-5.23, 7.22, 22.89], [-3.0, 0.99, 24.28], [-3.46, 5.89, 24.38], [-4.44, 2.54, 24.66], [-4.91, 6.94, 24.52], [-10.68, 1.45, 25.52], [-1.27, 6.71, 26.06], [-1.49, 3.93, 25.42], [-2.75, 5.26, 26.08], [-1.86, 0.72, 25.89], [-3.96, 6.82, 26.7], [-4.17, 3.96, 26.06], [-9.88, 4.56, 7.45], [-8.91, 1.51, 8.76], [-10.63, 7.73, 9.21], [-10.57, 4.43, 8.87], [-6.15, 5.93, 9.16], [-6.56, 3.23, 8.93], [-6.43, 0.57, 9.35], [-7.46, 1.85, 9.56], [-7.87, 5.77, 10.01], [-9.27, 4.32, 10.06], [-9.21, 7.13, 10.5], [-7.72, 2.04, 11.28], [-7.44, 5.11, 11.83], [-8.95, 3.47, 11.88], [-9.68, 7.49, 12.13], [-10.24, 0.82, 12.12], [-10.35, 5.97, 12.67], [-10.66, 3.43, 12.84], [-6.32, 4.86, 13.05], [-6.5, 1.68, 13.01], [-7.74, 0.0, 13.26], [-7.74, 3.3, 13.63], [-6.83, 5.58, 14.58], [-6.15, 1.11, 14.95], [-8.18, 7.06, 15.1], [-8.22, 3.78, 15.25], [-9.28, 5.1, 15.37], [-9.24, 2.43, 15.7], [-9.88, 7.52, 16.03], [-10.26, 1.08, 16.15], [-10.98, 5.56, 16.29], [-7.01, 3.75, 16.44], [-7.01, 7.04, 16.82], [-10.74, 1.56, 17.76], [-10.74, 4.85, 18.14], [-6.77, 3.04, 18.29], [-7.49, 7.52, 18.44], [-7.87, 1.08, 18.55], [-8.51, 6.17, 18.88], [-8.47, 3.5, 19.21], [-9.53, 4.82, 19.33], [-9.57, 1.54, 19.48], [-6.28, 7.49, 19.63], [-5.6, 3.02, 20.0], [-10.01, 5.3, 20.95], [-9.29, 0.83, 21.32], [-6.28, 6.52, 21.34], [-5.86, 3.35, 21.69], [-7.03, 4.56, 21.92], [-6.74, 1.87, 22.11], [-8.02, 6.93, 22.37], [-8.03, 0.74, 22.41], [-8.84, 5.08, 22.62], [-10.06, 3.46, 22.77], [-10.88, 6.81, 23.46], [-8.59, 1.09, 24.02], [-8.7, 4.43, 24.58], [-10.37, 3.23, 24.69], [-10.62, 7.56, 24.92], [-5.15, 0.6, 25.42], [-6.16, 5.67, 24.83], [-6.49, 2.72, 24.9], [-7.11, 4.27, 25.21], [-7.05, 0.75, 25.22], [-9.07, 7.0, 25.67], [-7.36, 4.33, 26.94], [-10.77, 1.8, 40.55], [-1.28, 6.73, 40.0], [-3.02, 5.53, 39.9], [-1.79, 3.95, 39.49], [-10.78, 5.27, 39.09], [-0.6, 2.42, 38.9], [-9.56, 3.68, 38.54], [-1.69, 7.27, 37.9], [-3.37, 6.0, 37.95], [-11.13, 5.71, 37.24], [-0.94, 2.86, 36.57], [-9.96, 4.19, 36.42], [-1.42, 0.03, 35.76], [-10.36, 1.28, 35.74], [-0.86, 6.2, 35.23], [-2.51, 4.88, 35.03], [-8.58, 5.86, 34.48], [-10.3, 4.63, 34.33], [-10.76, 1.79, 33.71], [-1.26, 6.71, 33.09], [-2.98, 5.5, 32.93], [-1.71, 3.86, 32.38], [-10.68, 5.12, 32.21], [-0.51, 2.31, 31.64], [-9.45, 3.55, 31.6], [-1.59, 7.08, 30.97], [-3.26, 5.85, 30.83], [-11.06, 5.62, 30.19], [-0.87, 2.76, 29.47], [-9.92, 4.13, 29.49], [-2.0, 7.68, 28.85], [-10.21, 1.1, 29.02], [-0.76, 6.13, 28.14], [-2.4, 4.74, 28.08], [-8.65, 5.95, 27.47], [-10.19, 4.55, 27.38], [-7.46, 4.39, 40.55], [-7.91, 1.55, 40.0], [-9.65, 0.35, 39.9], [-9.11, 6.54, 39.49], [-6.78, 0.09, 39.09], [-7.93, 5.01, 38.9], [-6.24, 6.27, 38.54], [-8.33, 2.09, 37.9], [-10.01, 0.82, 37.95], [-7.13, 0.54, 37.24], [-8.26, 5.44, 36.57], [-6.64, 6.78, 36.42], [-8.74, 2.62, 35.76], [-7.04, 3.87, 35.74], [-7.5, 1.02, 35.23], [-9.83, 7.47, 35.03], [-4.58, 0.68, 34.48], [-6.98, 7.22, 34.33], [-7.44, 4.38, 33.71], [-7.9, 1.54, 33.09], [-9.61, 0.32, 32.93], [-9.03, 6.44, 32.38], [-7.34, 7.7, 32.24], [-7.82, 4.89, 31.66], [-6.11, 6.1, 31.65], [-8.2, 1.97, 30.99], [-9.88, 0.65, 30.89], [-7.01, 0.42, 30.25], [-8.17, 5.33, 29.49], [-6.53, 6.65, 29.55], [-8.66, 2.5, 28.84], [-6.89, 3.68, 28.86], [-7.39, 0.9, 28.41], [-9.78, 7.47, 28.13], [-4.6, 0.57, 27.48], [-6.95, 7.12, 27.51], [-4.14, 6.98, 40.55], [-4.6, 4.14, 40.0], [-6.33, 2.94, 39.9], [-5.11, 1.36, 39.49], [-3.46, 2.68, 39.09], [-4.61, 7.6, 38.9], [-2.24, 1.09, 38.54], [-5.01, 4.68, 37.9], [-6.69, 3.41, 37.95], [-3.81, 3.13, 37.24], [-4.26, 0.27, 36.57], [-2.63, 1.6, 36.42], [-5.42, 5.21, 35.76], [-3.72, 6.46, 35.74], [-4.18, 3.61, 35.23], [-5.83, 2.29, 35.03], [-1.26, 3.27, 34.48], [-2.97, 2.05, 34.33], [-4.12, 6.97, 33.71], [-4.58, 4.12, 33.09], [-6.29, 2.91, 32.93], [-5.03, 1.27, 32.38], [-3.35, 2.53, 32.2], [-4.51, 7.46, 31.66], [-2.13, 0.96, 31.58], [-4.85, 4.5, 30.95], [-6.55, 3.25, 30.86], [-3.73, 3.01, 30.17], [-4.16, 0.14, 29.52], [-2.58, 1.55, 29.48], [-5.29, 5.05, 28.82], [-3.59, 6.28, 28.72], [-4.13, 3.44, 28.01], [-5.78, 2.16, 27.98], [-1.24, 3.36, 27.33], [-2.81, 1.86, 27.3]], "relaxed_positions_A": [[-4.56, 4.56, 7.45], [-3.59, 1.51, 8.76], [-5.31, 7.73, 9.21], [-5.25, 4.43, 8.87], [-0.83, 5.93, 9.16], [-1.24, 3.23, 8.93], [-1.11, 0.57, 9.35], [-2.13, 1.85, 9.56], [-2.55, 5.77, 10.01], [-3.95, 4.32, 10.06], [-3.89, 7.13, 10.5], [-2.4, 2.04, 11.28], [-2.12, 5.11, 11.83], [-3.63, 3.47, 11.88], [-4.36, 7.49, 12.13], [-4.92, 0.82, 12.12], [-5.03, 5.97, 12.67], [-5.34, 3.43, 12.84], [-1.0, 4.86, 13.05], [-1.18, 1.68, 13.01], [-2.42, 0.0, 13.26], [-2.42, 3.3, 13.63], [-1.51, 5.58, 14.58], [-0.83, 1.11, 14.95], [-2.86, 7.06, 15.1], [-2.9, 3.78, 15.25], [-3.96, 5.1, 15.37], [-3.92, 2.43, 15.7], [-4.56, 7.52, 16.03], [-4.94, 1.08, 16.15], [-5.66, 5.56, 16.29], [-1.69, 3.75, 16.44], [-1.69, 7.04, 16.82], [-5.42, 1.56, 17.76], [-5.42, 4.85, 18.14], [-1.45, 3.04, 18.29], [-2.17, 7.52, 18.44], [-2.55, 1.08, 18.55], [-3.19, 6.17, 18.88], [-3.15, 3.5, 19.21], [-4.21, 4.82, 19.33], [-4.25, 1.54, 19.48], [-0.96, 7.49, 19.63], [-0.28, 3.02, 20.0], [-4.69, 5.3, 20.95], [-3.85, 1.35, 21.31], [-0.77, 6.7, 21.45], [-0.71, 3.33, 21.66], [-1.76, 4.65, 21.81], [-1.5, 1.95, 22.29], [-2.68, 7.11, 21.91], [-2.83, 0.71, 22.44], [-3.45, 5.19, 22.56], [-4.56, 3.51, 22.9], [-5.16, 7.28, 22.88], [-2.97, 1.0, 24.27], [-3.42, 5.93, 24.4], [-4.39, 2.54, 24.64], [-4.86, 6.92, 24.56], [-10.66, 1.51, 25.57], [-1.25, 6.74, 26.08], [-1.5, 3.95, 25.41], [-2.7, 5.28, 26.18], [-1.86, 0.77, 25.9], [-3.97, 6.82, 26.74], [-4.2, 3.96, 26.05], [-9.88, 4.56, 7.45], [-8.91, 1.51, 8.76], [-10.63, 7.73, 9.21], [-10.57, 4.43, 8.87], [-6.15, 5.93, 9.16], [-6.56, 3.23, 8.93], [-6.43, 0.57, 9.35], [-7.46, 1.85, 9.56], [-7.87, 5.77, 10.01], [-9.27, 4.32, 10.06], [-9.21, 7.13, 10.5], [-7.72, 2.04, 11.28], [-7.44, 5.11, 11.83], [-8.95, 3.47, 11.88], [-9.68, 7.49, 12.13], [-10.24, 0.82, 12.12], [-10.35, 5.97, 12.67], [-10.66, 3.43, 12.84], [-6.32, 4.86, 13.05], [-6.5, 1.68, 13.01], [-7.74, 0.0, 13.26], [-7.74, 3.3, 13.63], [-6.83, 5.58, 14.58], [-6.15, 1.11, 14.95], [-8.18, 7.06, 15.1], [-8.22, 3.78, 15.25], [-9.28, 5.1, 15.37], [-9.24, 2.43, 15.7], [-9.88, 7.52, 16.03], [-10.26, 1.08, 16.15], [-10.98, 5.56, 16.29], [-7.01, 3.75, 16.44], [-7.01, 7.04, 16.82], [-10.74, 1.56, 17.76], [-10.74, 4.85, 18.14], [-6.77, 3.04, 18.29], [-7.49, 7.52, 18.44], [-7.87, 1.08, 18.55], [-8.51, 6.17, 18.88], [-8.47, 3.5, 19.21], [-9.53, 4.82, 19.33], [-9.57, 1.54, 19.48], [-6.28, 7.49, 19.63], [-5.6, 3.02, 20.0], [-10.01, 5.3, 20.95], [-9.31, 0.83, 21.3], [-6.27, 6.54, 21.4], [-5.85, 3.36, 21.69], [-7.02, 4.6, 21.9], [-6.76, 1.89, 22.11], [-8.02, 6.97, 22.4], [-8.06, 0.77, 22.41], [-8.82, 5.09, 22.61], [-10.04, 3.45, 22.77], [-10.88, 6.86, 23.46], [-8.58, 1.14, 24.03], [-8.69, 4.46, 24.6], [-10.35, 3.25, 24.68], [-10.59, 7.62, 24.92], [-5.1, 0.62, 25.42], [-6.16, 5.68, 24.78], [-6.46, 2.74, 24.86], [-7.09, 4.27, 25.2], [-6.99, 0.69, 25.12], [-9.04, 7.06, 25.69], [-7.36, 4.29, 26.94], [-10.75, 1.76, 40.56], [-1.25, 6.68, 40.0], [-2.99, 5.49, 39.9], [-1.76, 3.91, 39.49], [-10.76, 5.22, 39.1], [-0.58, 2.38, 38.91], [-9.53, 3.64, 38.54], [-1.67, 7.23, 37.91], [-3.34, 5.95, 37.96], [-11.11, 5.67, 37.24], [-0.92, 2.81, 36.57], [-9.93, 4.15, 36.42], [-1.39, -0.01, 35.77], [-10.33, 1.24, 35.75], [-0.84, 6.15, 35.23], [-2.48, 4.84, 35.04], [-8.56, 5.81, 34.49], [-10.27, 4.59, 34.33], [-10.74, 1.75, 33.71], [-1.23, 6.67, 33.1], [-2.95, 5.45, 32.93], [-1.71, 3.83, 32.39], [-10.65, 5.07, 32.2], [-0.49, 2.27, 31.69], [-9.42, 3.5, 31.58], [-1.57, 7.02, 30.96], [-3.26, 5.83, 30.81], [-11.05, 5.6, 30.17], [-0.82, 2.7, 29.46], [-9.92, 4.12, 29.53], [-2.0, 7.68, 28.85], [-10.17, 1.05, 29.01], [-0.84, 6.11, 28.05], [-2.36, 4.66, 28.18], [-8.62, 5.93, 27.45], [-10.17, 4.52, 27.35], [-7.43, 4.35, 40.56], [-7.89, 1.51, 40.0], [-9.63, 0.31, 39.9], [-9.09, 6.5, 39.49], [-6.75, 0.05, 39.1], [-7.9, 4.97, 38.91], [-6.21, 6.22, 38.54], [-8.3, 2.05, 37.91], [-9.98, 0.78, 37.96], [-7.1, 0.5, 37.24], [-8.24, 5.4, 36.57], [-6.61, 6.74, 36.42], [-8.71, 2.58, 35.77], [-7.02, 3.83, 35.75], [-7.47, 0.98, 35.23], [-9.81, 7.42, 35.04], [-4.55, 0.64, 34.49], [-6.95, 7.18, 34.33], [-7.42, 4.34, 33.71], [-7.87, 1.5, 33.1], [-9.59, 0.28, 32.93], [-9.02, 6.42, 32.39], [-7.29, 7.64, 32.28], [-7.81, 4.86, 31.72], [-6.09, 6.06, 31.59], [-8.2, 1.96, 30.97], [-9.88, 0.63, 30.89], [-7.0, 0.39, 30.31], [-8.15, 5.28, 29.49], [-6.54, 6.65, 29.52], [-8.67, 2.5, 28.84], [-6.88, 3.63, 28.86], [-7.38, 0.86, 28.42], [-9.76, 7.41, 28.16], [-4.65, 0.58, 27.48], [-6.92, 7.08, 27.45], [-4.11, 6.93, 40.56], [-4.57, 4.1, 40.0], [-6.31, 2.9, 39.9], [-5.08, 1.32, 39.49], [-3.44, 2.64, 39.1], [-4.58, 7.56, 38.91], [-2.21, 1.05, 38.54], [-4.99, 4.64, 37.91], [-6.66, 3.37, 37.96], [-3.78, 3.08, 37.24], [-4.24, 0.23, 36.57], [-2.61, 1.56, 36.42], [-5.39, 5.17, 35.77], [-3.7, 6.41, 35.75], [-4.15, 3.57, 35.23], [-5.8, 2.25, 35.04], [-1.23, 3.23, 34.49], [-2.95, 2.0, 34.33], [-4.1, 6.93, 33.71], [-4.55, 4.08, 33.1], [-6.27, 2.87, 32.93], [-5.01, 1.25, 32.39], [-3.32, 2.48, 32.2], [-4.49, 7.43, 31.71], [-2.1, 0.91, 31.53], [-4.81, 4.45, 30.94], [-6.54, 3.25, 30.85], [-3.73, 2.98, 30.14], [-4.11, 0.09, 29.5], [-2.58, 1.54, 29.49], [-5.31, 5.05, 28.83], [-3.54, 6.22, 28.73], [-4.11, 3.53, 27.96], [-5.76, 2.14, 27.97], [-1.21, 3.36, 27.3], [-2.81, 1.85, 27.32]], "largest_force_eV_per_A": 0.054}, "notes_on_the_results": {"warnings": ["The Fermi level has reached r²SCAN's own conduction band, whose carriers hold it back, so the barriers are less sure. The edges are read just behind the relaxed atoms.", "The joined cell has rearranged, moving an atom of O in Zn₂V₂O₇ by 2.3 Å, and another search could end elsewhere.", "Alone, the slab of Zn₂V₂O₇ has rearranged, moving an atom of O by 2.2 Å. Its bare levels are that slab's, and the work is measured against it.", "In the joined cell, through much of the slab of Zn₂V₂O₇, some distances between neighbours have changed by about 0.4 Å beyond any strain, so it may no longer have the structure that is named."]}, "run_times": ["structure search with the learned potential PET-MAD and D3 (240 atoms): 1,256 s on 16 vCPUs (AMD EPYC).", "r²SCAN+rVV10 potentials and edges of a bulk crystal in our DFT code (11 atoms): 6 s on 16 vCPUs (AMD EPYC).", "HSE06 band edges of a bulk crystal in our DFT code (11 atoms): 8 s on 16 vCPUs (AMD EPYC).", "r²SCAN+rVV10 relaxation of a slab in our DFT code, 7 runs (108 to 240 atoms): 90 to 1,033 s each on 16 vCPUs (AMD EPYC).", "r²SCAN+rVV10 single point of a slab in our DFT code, 3 runs (240 atoms): 251 to 498 s each on 60 vCPUs (AMD EPYC, Intel Xeon).", "r²SCAN+rVV10 single point of a slab in our DFT code, 4 runs (108 to 132 atoms): 89 to 526 s each on 16 vCPUs (AMD EPYC, Intel Xeon)."]}